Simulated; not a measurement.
{"material": "P6₃mc BeO(10-10) on C2/m BiSe₂(10-1)", "family": "junctions of semiconductors and insulators", "design": {"substrate": "BiSe2", "film": "BeO", "fit": 1}, "method": "One abrupt interface between two stoichiometric slabs in vacuum, at 0 K, with the film strained to the substrate. Indices are on the axes of each space group's standard setting. Each crystal was relaxed beforehand in r²SCAN+rVV10 in VASP. The learned potential PET-MAD ranked its faces and endings, and with D3 chose the arrangement, and but for magnetic metals and some other magnets set the film's thinning and inner displacements and each slab's far face, which DFT holds as they are. r²SCAN+rVV10 in our DFT code (PAW, 480 eV, dipole correction) relaxed up to 6 Å on each side of the interface, and the same atoms of each slab alone, for up to three pairs of endings. The values are those of the pair with the highest work of separation less the cost of its two cuts, which is the potential's less what the bare slabs gain in DFT. Band edges are those of the unstrained bulk crystals in HSE06, plus any spin–orbit shift, lined up by the atoms' potentials in each slab's middle, and followed to the interface along any field there. The spin–orbit shifts of BiSe₂ are HSE06's own, on that build. They're how far the whole zone's edges move, against the mean potential, when the coupling is turned on.", "check_against_measurements": {"summary": "The valence offsets were compared with published measurements on 103 pairs, whatever face was measured, and the conduction offsets on 40, many of them derived from measured gaps. They were 0.91 and 0.93 eV off (root mean square). Half of the valence offsets were within 0.38 eV, but 19 missed by over 1 eV, and the worst by 3.9 eV. Sorted afterwards, those with a face that is said to be made neutral by a partly filled plane, or with a warning of a field, did no better than predicting no change, and those with a gap of over 6 eV were about 1.2 eV off. The work and the dipole are unchecked. About a fifth of the library was added after this comparison: most of its magnets, ordered alloys and semimetals, every crystal of over 24 atoms, and those with Pr, Nd or a noble gas.", "properties": {"valence offset": {"bar": "missed, with a mean error in a change of 0.92 eV, against a bar of 0.35 and 1.76 for predicting no change", "least_change_taken_as_resolved": "0.95 eV"}, "conduction offset": {"bar": "missed, with a mean error in a change of 0.70 eV, against a bar of 0.35 and 1.42 for predicting no change", "least_change_taken_as_resolved": "0.95 eV"}}}, "known_limit": "Our DFT code often warns that a k-mesh, which is shifted off Γ, lacks the crystal's symmetry. For 107 bulk crystals with that warning, the HSE06 gaps were within 0.1 eV of VASP's. Its effect on the slabs is untested.", "warnings": ["Nothing tests how far the two crystals would react in time, or whether this interface could be grown. Other faces, endings or oxygen contents can give very different values."], "caution": "Some of these results are doubtful; see the notes after them.", "substrate": {"formula": "BiSe2", "space_group": "C2/m", "lattice_lengths_A": [16.756, 4.162, 12.138], "face": "(10-1)", "cells_in_the_ending": 1, "outer_planes_before_relaxing": "Bi, Se at 0.4 Å, Se at 1.0 Å, BiSe at 1.4 Å", "on_the_relaxed_bare_face": "each element's outermost atom lies at a depth of 0.0 Å for Se and 1.6 Å for Bi", "hse06_gap_eV": 0.7, "r2scan_rvv10_gap_without_spin_orbit_coupling_eV": 1.05, "spin_orbit_coupling_included": true, "bare_ionisation_energy_eV": 5.77, "bare_electron_affinity_eV": 5.06}, "film": {"formula": "BeO", "space_group": "P6_3mc", "lattice_lengths_A": [2.689, 2.689, 4.366], "face": "(10-10)", "cells_in_the_ending": 1, "outer_planes_before_relaxing": "BeO, BeO at 0.8 Å, BeO at 2.3 Å", "on_the_relaxed_bare_face": "each element's outermost atom lies at a depth of 0.0 Å for O and 0.2 Å for Be", "note": "The lattice lengths are the unstrained crystal's, and the bare levels the strained film's.", "hse06_gap_eV": 9.59, "r2scan_rvv10_gap_without_spin_orbit_coupling_eV": 8.51, "spin_orbit_coupling_included": false, "bare_ionisation_energy_eV": 8.44, "bare_electron_affinity_eV": -1.15}, "fit": "5 cells of BeO(10-10) on 1 of BiSe₂(10-1), with [0001] along [010], in 56.0 Å² and 188 atoms; the film is strained by +0.1% and −4.7% in the plane and +1.0% along its normal", "values": {"valence_offset_eV": -2.69, "conduction_offset_eV": 6.2, "work_of_separation_J_per_m2": 0.49, "shortest_distance_across_A": 2.41, "interface_dipole_eV": -0.02, "alignment": "straddling (type I), with the lower conduction edge in BiSe₂ and the higher valence edge in BiSe₂"}, "standard_errors": {}, "definitions": {"valence_offset_eV": "The film's valence edge less the substrate's.", "conduction_offset_eV": "The film's conduction edge less the substrate's.", "work_of_separation_J_per_m2": "The energy to part the interface into two relaxed slabs, with the film still strained.", "shortest_distance_across_A": "The shortest distance between an atom of the substrate and one of the film.", "interface_dipole_eV": "How far joining raises the film's levels against the substrate's, from where a common vacuum level puts them."}, "search": ["the learned potential PET-MAD, with D3's dispersion, relaxed 32 placings, and has a work of separation of 0.57 J/m² for this one", "BiSe₂ ends, before relaxing and in one cell of its face, in Bi, Se at 0.4 Å, Se at 1.0 Å, BiSe at 1.4 Å", "BeO ends, before relaxing and in one cell of its face, in BeO, BeO at 0.8 Å, BeO at 2.3 Å"], "other_endings": [], "bonding": "shortest distance across 2.41 Å (Be–Se, the film's atom first); contacts within 1.17 times their covalent radii and 0.7 Å of both atoms' shortest: Be–Se 3.6 per nm² at 2.41–2.42 Å", "structure": {"cell_A": [[4.162, 0.0, 0.0], [0.0, 13.454, 0.0], [0.0, 0.0, 53.76]], "symbols": "Bi Se Se Bi Se Se Se Se Bi Se Se Bi Bi Se Se Bi Se Se Se Se Bi Se Se Bi Bi Se Se Bi Se Se Se Se Bi Se Se Bi Bi Se Se Bi Se Se Se Se Bi Se Se Bi Be O Be O Be O Be O Be O Be O Be O Be O Be O Be O Be O Be O Be O Be O Be O Be O Be O Be O Be O Be O Be O Be O Be O Be O Be O Be O Be O Be O Be O Be O Be O Be O Be O Be O Be O Be O Be O Be O Be O Be O Be O Be O Be O Be O Be O Be O Be O Be O Be O Be O Be O Be O Be O Be O Be O Be O Be O Be O Be O Be O Be O Be O Be O Be O Be O Be O Be O Be O Be O Be O", "substrate_atoms": 48, "positions_from_the_learned_potential_A": [[0.01, 1.25, 7.21], [4.15, 5.61, 6.83], [4.15, 12.26, 7.84], [2.06, 6.59, 8.39], [4.16, 8.8, 8.36], [2.09, 1.56, 9.07], [2.08, 3.75, 9.93], [0.0, 9.66, 10.57], [2.08, 11.8, 10.63], [0.0, 6.31, 11.1], [0.0, 0.22, 11.65], [0.0, 3.77, 12.03], [2.08, 7.38, 12.9], [2.08, 10.9, 13.28], [2.08, 4.82, 13.85], [4.16, 12.74, 14.21], [2.08, 1.45, 14.32], [4.16, 7.42, 14.99], [0.0, 9.57, 15.95], [2.08, 2.09, 16.62], [0.0, 4.25, 16.73], [2.08, 12.17, 17.09], [2.08, 6.09, 17.66], [2.08, 9.61, 18.04], [0.0, 13.22, 18.91], [4.16, 3.29, 19.29], [0.0, 10.67, 19.86], [2.08, 5.13, 20.22], [0.0, 7.29, 20.33], [2.08, 13.26, 21.0], [2.08, 1.96, 21.95], [4.16, 7.93, 22.62], [2.08, 10.09, 22.73], [0.0, 4.56, 23.09], [0.0, 11.93, 23.66], [0.0, 2.0, 24.04], [2.14, 5.63, 25.0], [2.11, 9.18, 25.27], [2.08, 3.03, 25.84], [0.03, 11.07, 26.23], [2.11, 13.19, 26.54], [0.01, 5.78, 26.95], [1.55, 8.37, 28.3], [2.06, 0.71, 28.7], [4.11, 3.0, 28.31], [2.76, 9.6, 29.99], [2.02, 4.29, 29.77], [3.71, 7.0, 29.65], [3.65, 11.12, 46.68], [2.18, 11.12, 46.93], [1.7, 9.78, 46.26], [0.1, 9.78, 46.16], [3.77, 9.78, 44.55], [2.18, 9.78, 44.59], [1.7, 11.12, 43.82], [0.1, 11.12, 43.8], [3.77, 11.12, 42.24], [2.18, 11.12, 42.25], [1.69, 9.78, 41.46], [0.09, 9.78, 41.46], [3.77, 9.78, 39.89], [2.18, 9.78, 39.9], [1.69, 11.12, 39.11], [0.09, 11.12, 39.1], [3.77, 11.12, 37.54], [2.18, 11.12, 37.54], [1.69, 9.78, 36.76], [0.09, 9.78, 36.75], [3.78, 9.79, 35.19], [2.18, 9.78, 35.2], [1.69, 8.45, 34.47], [0.1, 8.42, 34.42], [3.79, 11.14, 32.77], [2.18, 11.11, 32.82], [1.64, 9.77, 32.12], [0.11, 9.77, 32.11], [3.65, 0.36, 46.68], [2.18, 0.36, 46.93], [1.7, 12.47, 46.26], [0.1, 12.47, 46.16], [3.77, 12.47, 44.55], [2.18, 12.47, 44.59], [1.7, 0.36, 43.82], [0.1, 0.36, 43.8], [3.77, 0.36, 42.24], [2.18, 0.36, 42.25], [1.69, 12.47, 41.46], [0.09, 12.47, 41.46], [3.77, 12.47, 39.89], [2.18, 12.47, 39.9], [1.69, 0.36, 39.11], [0.09, 0.36, 39.1], [3.77, 0.36, 37.54], [2.18, 0.36, 37.54], [1.69, 12.47, 36.76], [0.09, 12.47, 36.75], [3.78, 12.47, 35.18], [2.18, 12.47, 35.19], [1.69, 11.12, 34.43], [0.1, 11.12, 34.41], [3.78, 0.36, 32.72], [2.18, 0.36, 32.82], [1.58, 12.46, 32.3], [0.11, 12.46, 32.06], [3.65, 3.05, 46.68], [2.18, 3.05, 46.93], [1.7, 1.71, 46.26], [0.1, 1.7, 46.16], [3.77, 1.71, 44.55], [2.18, 1.7, 44.59], [1.7, 3.05, 43.82], [0.1, 3.05, 43.8], [3.77, 3.05, 42.24], [2.18, 3.05, 42.25], [1.69, 1.71, 41.46], [0.09, 1.7, 41.46], [3.77, 1.71, 39.89], [2.18, 1.7, 39.9], [1.69, 3.05, 39.11], [0.09, 3.05, 39.1], [3.77, 3.05, 37.54], [2.18, 3.05, 37.54], [1.69, 1.71, 36.76], [0.09, 1.7, 36.75], [3.78, 1.7, 35.18], [2.18, 1.7, 35.19], [1.68, 0.36, 34.45], [0.1, 0.36, 34.39], [3.78, 3.05, 32.76], [2.17, 3.05, 32.84], [1.57, 1.71, 32.32], [0.1, 1.72, 32.04], [3.65, 5.74, 46.68], [2.18, 5.74, 46.93], [1.7, 4.4, 46.26], [0.1, 4.4, 46.16], [3.77, 4.4, 44.55], [2.18, 4.4, 44.59], [1.7, 5.74, 43.82], [0.1, 5.74, 43.8], [3.77, 5.74, 42.24], [2.18, 5.74, 42.25], [1.69, 4.4, 41.46], [0.09, 4.39, 41.46], [3.77, 4.4, 39.89], [2.18, 4.4, 39.9], [1.69, 5.74, 39.11], [0.09, 5.74, 39.1], [3.77, 5.74, 37.54], [2.18, 5.74, 37.54], [1.69, 4.4, 36.76], [0.09, 4.39, 36.75], [3.78, 4.38, 35.19], [2.18, 4.39, 35.2], [1.68, 3.05, 34.43], [0.09, 3.05, 34.41], [3.78, 5.7, 32.82], [2.18, 5.73, 32.84], [1.62, 4.36, 32.12], [0.09, 4.41, 32.11], [3.65, 8.43, 46.68], [2.18, 8.43, 46.93], [1.7, 7.09, 46.26], [0.1, 7.09, 46.16], [3.77, 7.09, 44.55], [2.18, 7.09, 44.59], [1.7, 8.43, 43.82], [0.1, 8.43, 43.8], [3.77, 8.43, 42.24], [2.18, 8.43, 42.25], [1.69, 7.09, 41.46], [0.09, 7.09, 41.46], [3.77, 7.09, 39.89], [2.18, 7.09, 39.9], [1.69, 8.43, 39.11], [0.09, 8.43, 39.1], [3.77, 8.43, 37.54], [2.18, 8.43, 37.54], [1.69, 7.09, 36.76], [0.09, 7.09, 36.75], [3.78, 7.08, 35.2], [2.17, 7.08, 35.19], [1.68, 5.72, 34.46], [0.09, 5.75, 34.41], [3.78, 8.47, 32.83], [2.18, 8.43, 32.87], [1.58, 7.08, 32.43], [0.12, 7.09, 32.05]], "relaxed_positions_A": [[0.01, 1.25, 7.21], [4.15, 5.61, 6.83], [4.15, 12.26, 7.84], [2.06, 6.59, 8.39], [4.16, 8.8, 8.36], [2.09, 1.56, 9.07], [2.08, 3.75, 9.93], [0.0, 9.66, 10.57], [2.08, 11.8, 10.63], [0.0, 6.31, 11.1], [0.0, 0.22, 11.65], [0.0, 3.77, 12.03], [2.08, 7.38, 12.9], [2.08, 10.9, 13.28], [2.08, 4.82, 13.85], [4.16, 12.74, 14.21], [2.08, 1.45, 14.32], [4.16, 7.42, 14.99], [0.0, 9.57, 15.95], [2.08, 2.09, 16.62], [0.0, 4.25, 16.73], [2.08, 12.17, 17.09], [2.08, 6.09, 17.66], [2.08, 9.61, 18.04], [0.0, 13.22, 18.91], [4.16, 3.29, 19.29], [0.0, 10.67, 19.86], [2.08, 5.13, 20.22], [0.0, 7.29, 20.33], [2.08, 13.26, 21.0], [2.08, 1.96, 21.95], [4.16, 7.93, 22.62], [2.08, 10.09, 22.73], [0.0, 4.56, 23.09], [0.0, 11.93, 23.66], [0.0, 2.0, 24.04], [2.13, 5.65, 24.94], [2.11, 9.17, 25.28], [2.07, 3.06, 25.83], [0.04, 11.06, 26.23], [2.1, 13.19, 26.51], [0.0, 5.8, 26.92], [1.55, 8.45, 28.31], [2.05, 0.73, 28.67], [4.13, 3.02, 28.27], [2.76, 9.65, 30.03], [2.03, 4.27, 29.78], [3.67, 7.04, 29.56], [3.65, 11.11, 46.72], [2.19, 11.11, 46.98], [1.71, 9.77, 46.3], [0.1, 9.77, 46.21], [3.77, 9.77, 44.59], [2.18, 9.77, 44.64], [1.71, 11.11, 43.87], [0.1, 11.11, 43.85], [3.78, 11.11, 42.29], [2.18, 11.11, 42.29], [1.7, 9.77, 41.51], [0.1, 9.76, 41.5], [3.78, 9.77, 39.94], [2.18, 9.77, 39.94], [1.7, 11.11, 39.15], [0.1, 11.11, 39.15], [3.78, 11.11, 37.58], [2.18, 11.11, 37.59], [1.7, 9.77, 36.8], [0.1, 9.76, 36.8], [3.79, 9.78, 35.22], [2.18, 9.77, 35.24], [1.69, 8.43, 34.49], [0.1, 8.41, 34.45], [3.79, 11.12, 32.81], [2.18, 11.11, 32.86], [1.64, 9.76, 32.16], [0.11, 9.76, 32.15], [3.65, 0.35, 46.72], [2.19, 0.35, 46.98], [1.71, 12.46, 46.3], [0.1, 12.46, 46.21], [3.77, 12.46, 44.59], [2.18, 12.46, 44.64], [1.71, 0.35, 43.87], [0.1, 0.35, 43.85], [3.78, 0.35, 42.29], [2.18, 0.35, 42.29], [1.7, 12.46, 41.51], [0.1, 12.46, 41.5], [3.78, 12.46, 39.94], [2.18, 12.46, 39.94], [1.7, 0.35, 39.15], [0.1, 0.35, 39.15], [3.78, 0.35, 37.58], [2.18, 0.35, 37.59], [1.7, 12.46, 36.8], [0.1, 12.46, 36.8], [3.79, 12.46, 35.21], [2.18, 12.46, 35.23], [1.69, 11.11, 34.46], [0.1, 11.11, 34.45], [3.78, 0.35, 32.74], [2.18, 0.35, 32.85], [1.58, 12.45, 32.31], [0.11, 12.45, 32.09], [3.65, 3.04, 46.72], [2.19, 3.04, 46.98], [1.71, 1.69, 46.3], [0.1, 1.69, 46.21], [3.77, 1.69, 44.59], [2.18, 1.69, 44.64], [1.71, 3.04, 43.87], [0.1, 3.04, 43.85], [3.78, 3.04, 42.29], [2.18, 3.04, 42.29], [1.7, 1.69, 41.51], [0.1, 1.69, 41.5], [3.78, 1.69, 39.94], [2.18, 1.69, 39.94], [1.7, 3.04, 39.15], [0.1, 3.04, 39.15], [3.78, 3.04, 37.58], [2.18, 3.04, 37.59], [1.7, 1.69, 36.8], [0.1, 1.69, 36.8], [3.78, 1.69, 35.21], [2.18, 1.69, 35.23], [1.69, 0.35, 34.47], [0.1, 0.35, 34.43], [3.78, 3.04, 32.78], [2.17, 3.03, 32.88], [1.58, 1.7, 32.32], [0.11, 1.7, 32.07], [3.65, 5.73, 46.72], [2.19, 5.73, 46.98], [1.71, 4.39, 46.3], [0.1, 4.38, 46.21], [3.77, 4.38, 44.59], [2.18, 4.38, 44.64], [1.71, 5.73, 43.87], [0.1, 5.73, 43.85], [3.78, 5.73, 42.29], [2.18, 5.73, 42.29], [1.7, 4.39, 41.51], [0.1, 4.38, 41.5], [3.78, 4.39, 39.94], [2.18, 4.38, 39.94], [1.7, 5.73, 39.15], [0.1, 5.73, 39.15], [3.78, 5.73, 37.58], [2.18, 5.73, 37.59], [1.7, 4.39, 36.8], [0.1, 4.38, 36.8], [3.79, 4.37, 35.22], [2.18, 4.38, 35.24], [1.69, 3.04, 34.46], [0.09, 3.04, 34.45], [3.78, 5.7, 32.83], [2.18, 5.72, 32.87], [1.61, 4.35, 32.16], [0.09, 4.39, 32.15], [3.65, 8.42, 46.72], [2.19, 8.42, 46.98], [1.71, 7.08, 46.3], [0.1, 7.08, 46.21], [3.77, 7.08, 44.59], [2.18, 7.08, 44.64], [1.71, 8.42, 43.87], [0.1, 8.42, 43.85], [3.78, 8.42, 42.29], [2.18, 8.42, 42.29], [1.7, 7.08, 41.51], [0.1, 7.07, 41.5], [3.78, 7.08, 39.94], [2.18, 7.07, 39.94], [1.7, 8.42, 39.15], [0.1, 8.42, 39.15], [3.78, 8.42, 37.58], [2.18, 8.42, 37.59], [1.7, 7.08, 36.8], [0.1, 7.07, 36.8], [3.78, 7.07, 35.23], [2.18, 7.07, 35.24], [1.69, 5.71, 34.48], [0.09, 5.74, 34.45], [3.78, 8.45, 32.84], [2.18, 8.41, 32.9], [1.58, 7.07, 32.42], [0.11, 7.08, 32.07]], "largest_force_eV_per_A": 0.071}, "notes_on_the_results": {"warnings": ["The joined cell has rearranged, moving an atom of Bi in BiSe₂ by 1.8 Å, and another search could end elsewhere.", "Alone, the slab of BiSe₂ has rearranged, moving an atom of Se by 3.0 Å. Its bare levels are that slab's, and the work is measured against it.", "The comparison with measurements had no search of the whole zone, and took every spin–orbit shift from r²SCAN, so it doesn't test how the edges of BiSe₂ are found here."]}, "run_times": ["structure search with the learned potential PET-MAD and D3 (188 atoms): 611 s on 16 vCPUs (AMD EPYC).", "r²SCAN+rVV10 potentials and edges of a bulk crystal in our DFT code, 2 runs (4 to 12 atoms): 3 to 14 s each on 16 vCPUs (AMD EPYC).", "HSE06 band edges of a bulk crystal in our DFT code, 2 runs (4 to 12 atoms): 4 to 15 s each on 16 vCPUs (AMD EPYC).", "r²SCAN+rVV10 relaxation of a slab in our DFT code, 3 runs (48 to 188 atoms): 88 to 626 s each on 16 vCPUs (Intel Xeon).", "r²SCAN+rVV10 single point of a slab in our DFT code, 3 runs (48 to 188 atoms): 96 to 275 s each on 16 vCPUs (Intel Xeon).", "HSE06 band edges of BiSe₂, at listed points and over the zone, in our DFT code (12 atoms): 23 s on 16 vCPUs (AMD EPYC).", "HSE06 band edges of BiSe₂ over the zone, without and with spin–orbit coupling, each started from r²SCAN, in our DFT code (12 atoms): 514 s on 16 vCPUs (Intel Xeon).", "HSE06 band edges of BeO, at listed points and over the zone, in our DFT code (4 atoms): 6 s on 16 vCPUs (AMD EPYC)."]}